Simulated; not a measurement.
{"series": "Adsorption of HCl on bixbyite In₂O₃(111), beyond DFT", "what_changes": "how the surface is ended", "about": "These values are gathered from the members' own records, and the series may have further members that aren't given here. A pair of members is compared in the methods that have both. The methods disagree on it if two put it in opposite orders, each by more than any stated margin, and it's otherwise too close to tell if one is within that margin. Signs are counted likewise. A percentage is null where the mean size is within the margin. Agreement between methods doesn't show that they're right.", "quantities": [{"quantity": "adsorption energy, in eV", "methods_and_checks": ["Plane-wave PAW DFT, with one adsorbate in a periodic slab's cell. A learned potential proposed the poses, r²SCAN+rVV10 relaxed the best, and the other functionals took its lowest structure, which they relaxed again on metals and left as it was elsewhere, so another form may be lower in them. Each value is for the lowest structure found in which the adsorbate stays whole, counted from the clean slab and the free adsorbate, and is negative for binding. A member that reacted in every start, or in effect in its lowest structure, is missing. Reactions weren't searched for and no barrier was calculated, so a member with no remark on a lower product may be only metastable too. Members can also differ in their cell, as each one's coverage shows, and unlike surfaces in their slab's thickness and in how fully they're ended. The methods beyond DFT are single points on r²SCAN+rVV10's structures. The RPA takes the whole slab and PBEsol's orbitals, and rSE adds renormalised single excitations. A CCSD(T)-corrected value is RPA+rSE's on the slab, or failing that r²SCAN+rVV10's, plus CCSD(T)'s difference from it on a capped cluster."], "members": [{"member": "bare bixbyite In₂O₃(111)", "note": "0.6 per nm²; no bond to the surface; the search also met a lower product of a reaction, at -2.81 eV in r²SCAN+rVV10; in r²SCAN+rVV10 its class is unchecked against measurements; in RPA+rSE its class is unchecked against measurements", "RPA+rSE": -0.36, "RPA": -0.26, "r²SCAN+rVV10": -0.4, "rev-vdW-DF2": -0.31, "RPBE-D3": -0.29, "HSE06-D3": -0.37, "ωB97M-V": -0.4}, {"member": "fluorinated bixbyite In₂O₃(111), with 3.4 bridging F per nm²", "note": "0.6 per nm²; Cl partly bonded to the surface's In at 3.08 Å; the search also met a lower product of a reaction, at -1.78 eV in r²SCAN+rVV10; in r²SCAN+rVV10 its class is unchecked against measurements; in RPA+rSE its class is unchecked against measurements", "RPA+rSE": -0.21, "RPA": -0.12, "r²SCAN+rVV10": -0.25, "rev-vdW-DF2": -0.17, "RPBE-D3": -0.1, "HSE06-D3": -0.22, "ωB97M-V": -0.23}, {"member": "hydroxylated bixbyite In₂O₃(111), with 3.4 bridging OH per nm²", "note": "0.6 per nm²; no bond to the surface; the search also met a lower product of a reaction, at -2.00 eV in r²SCAN+rVV10; in r²SCAN+rVV10 its class is unchecked against measurements; in RPA+rSE its class is unchecked against measurements", "RPA+rSE": -0.25, "RPA": -0.17, "r²SCAN+rVV10": -0.26, "rev-vdW-DF2": -0.22, "RPBE-D3": -0.24, "HSE06-D3": -0.27, "ωB97M-V": -0.25}], "agreement": {"margin": 0.05, "all methods": {"on_each_member's_sign": {"agree": 3, "disagree": 0}, "on_each_pair's_order": {"agree": 1, "disagree": 0, "too_close_to_tell": 2}}, "RPA against RPA+rSE": {"on_each_member's_sign": {"agree": 3, "disagree": 0}, "on_each_pair's_order": {"agree": 2, "disagree": 0, "too_close_to_tell": 1}, "mean_difference": 0.09, "mean_absolute_difference_as_percent_of_the_mean_size": 32.9, "mean_absolute_difference_in_changes_between_members_as_percent_of_their_mean_size": 13.3}, "r²SCAN+rVV10 against RPA+rSE": {"on_each_member's_sign": {"agree": 3, "disagree": 0}, "on_each_pair's_order": {"agree": 2, "disagree": 0, "too_close_to_tell": 1}, "mean_difference": -0.03, "mean_absolute_difference_as_percent_of_the_mean_size": 11.0, "mean_absolute_difference_in_changes_between_members_as_percent_of_their_mean_size": 20.0}, "rev-vdW-DF2 against RPA+rSE": {"on_each_member's_sign": {"agree": 3, "disagree": 0}, "on_each_pair's_order": {"agree": 2, "disagree": 0, "too_close_to_tell": 1}, "mean_difference": 0.04, "mean_absolute_difference_as_percent_of_the_mean_size": 14.6, "mean_absolute_difference_in_changes_between_members_as_percent_of_their_mean_size": 13.3}, "RPBE-D3 against RPA+rSE": {"on_each_member's_sign": {"agree": 3, "disagree": 0}, "on_each_pair's_order": {"agree": 1, "disagree": 0, "too_close_to_tell": 2}, "mean_difference": 0.0633, "mean_absolute_difference_as_percent_of_the_mean_size": 23.2, "mean_absolute_difference_in_changes_between_members_as_percent_of_their_mean_size": 66.7}, "HSE06-D3 against RPA+rSE": {"on_each_member's_sign": {"agree": 3, "disagree": 0}, "on_each_pair's_order": {"agree": 2, "disagree": 0, "too_close_to_tell": 1}, "mean_difference": -0.0133, "mean_absolute_difference_as_percent_of_the_mean_size": 4.9, "mean_absolute_difference_in_changes_between_members_as_percent_of_their_mean_size": 6.7}, "ωB97M-V against RPA+rSE": {"on_each_member's_sign": {"agree": 3, "disagree": 0}, "on_each_pair's_order": {"agree": 2, "disagree": 0, "too_close_to_tell": 1}, "mean_difference": -0.02, "mean_absolute_difference_as_percent_of_the_mean_size": 7.3, "mean_absolute_difference_in_changes_between_members_as_percent_of_their_mean_size": 26.7}}}]}